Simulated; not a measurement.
{"formula": "CaY4Si3O13", "space_group": "P6_3", "property": "Raman spectrum", "method": {"name": "harmonic modes at Γ, from force constants, Born charges and Raman tensors by perturbation theory in r²SCAN, with Placzek's formula for a powder's areas at 532 nm and 300 K, off resonance", "program": "The DFT code, with our own scripts for the modes, their symmetries and their areas", "known_error": "In our tests on 40 insulators, half of 110 measured Raman lines were met within 1.4%, and nine in ten within 7%; the line of largest area was the one that is measured strongest in 8 of 10 crystals (whose spectra we took from memory), and no efficiency was set against a measured one."}, "notes": ["Strongest means of largest area. Widths aren't calculated, and a narrow line may stand taller.", "Only a few kinds of bond are examined in naming a mode's motion, so it may also stretch others.", "Polar modes are given at their transverse frequencies, with only the Raman area that is scattered within about 15 cm⁻¹ of those. Their longitudinal and oblique waves scatter at other frequencies, and are left out of the lines, the total and the shares.", "Stability away from Γ wasn't calculated.", "The remaining notes are on the crystal's structure and ground state.", "The gap in r²SCAN is typically 20 to 30% too narrow, by our tests."], "caution": "Some of these results are doubtful; see the notes after them.", "values": {"lines_allowed_by_symmetry": 61, "strongest_line_cm-1": 870, "strongest_line_percent_of_area": 18, "strongest_line_efficiency_1e-9_per_cm_per_sr": 31, "total_efficiency_1e-9_per_cm_per_sr": 180, "lines": [{"frequency_cm-1": 35, "symmetry": "E1", "area_percent_of_strongest": null, "kinetic_energy_and_motion": "O 48%, Y 36%"}, {"frequency_cm-1": 94, "symmetry": "E1", "area_percent_of_strongest": 2, "kinetic_energy_and_motion": "Y 41%, O 37%, Ca 16%"}, {"frequency_cm-1": 95, "symmetry": "E2", "area_percent_of_strongest": 6, "kinetic_energy_and_motion": "Y 72%, O 26%"}, {"frequency_cm-1": 119, "symmetry": "E2", "area_percent_of_strongest": "<1", "kinetic_energy_and_motion": "Y 52%, O 24%, Ca 22%"}, {"frequency_cm-1": 120, "symmetry": "A", "area_percent_of_strongest": 5, "kinetic_energy_and_motion": "O 97%; turns SiO₄ groups"}, {"frequency_cm-1": 129, "symmetry": "E1", "area_percent_of_strongest": "<1", "kinetic_energy_and_motion": "Y 72%"}, {"frequency_cm-1": 135, "symmetry": "E2", "area_percent_of_strongest": 5, "kinetic_energy_and_motion": "Y 64%, Ca 16%"}, {"frequency_cm-1": 137, "symmetry": "A", "area_percent_of_strongest": 20, "kinetic_energy_and_motion": "Y 91%"}, {"frequency_cm-1": 153, "symmetry": "E2", "area_percent_of_strongest": "<1", "kinetic_energy_and_motion": "Y 60%, O 20%"}, {"frequency_cm-1": 157, "symmetry": "A", "area_percent_of_strongest": 1, "kinetic_energy_and_motion": "Y 77%"}, {"frequency_cm-1": 181, "symmetry": "E2", "area_percent_of_strongest": 6, "kinetic_energy_and_motion": "O 45%, Ca 23%, Y 21%"}, {"frequency_cm-1": 183, "symmetry": "A", "area_percent_of_strongest": 7, "kinetic_energy_and_motion": "O 54%, Y 27%, Si 17%; shifts SiO₄ groups"}, {"frequency_cm-1": 185, "symmetry": "E1", "area_percent_of_strongest": "<1", "kinetic_energy_and_motion": "Y 70%, O 26%"}, {"frequency_cm-1": 193, "symmetry": "E1", "area_percent_of_strongest": 6, "kinetic_energy_and_motion": "O 46%, Y 28%, Ca 24%"}, {"frequency_cm-1": 209, "symmetry": "E1", "area_percent_of_strongest": 1, "kinetic_energy_and_motion": "Y 45%, O 36%"}, {"frequency_cm-1": 213, "symmetry": "A", "area_percent_of_strongest": "<1", "kinetic_energy_and_motion": "O 95%"}, {"frequency_cm-1": 220, "symmetry": "E2", "area_percent_of_strongest": 3, "kinetic_energy_and_motion": "O 58%, Y 38%"}, {"frequency_cm-1": 224, "symmetry": "A", "area_percent_of_strongest": 21, "kinetic_energy_and_motion": "Y 46%, O 46%"}, {"frequency_cm-1": 235, "symmetry": "E2", "area_percent_of_strongest": 4, "kinetic_energy_and_motion": "O 66%, Y 27%"}, {"frequency_cm-1": 238, "symmetry": "E2", "area_percent_of_strongest": 6, "kinetic_energy_and_motion": "O 60%, Ca 18%"}, {"frequency_cm-1": 246, "symmetry": "E1", "area_percent_of_strongest": 7, "kinetic_energy_and_motion": "O 61%, Si 18%"}, {"frequency_cm-1": 252, "symmetry": "A", "area_percent_of_strongest": 6, "kinetic_energy_and_motion": "O 50%, Y 26%, Si 21%; shifts SiO₄ groups"}, {"frequency_cm-1": 266, "symmetry": "A", "area_percent_of_strongest": 5, "kinetic_energy_and_motion": "O 48%, Si 21%, Y 19%; shifts SiO₄ groups"}, {"frequency_cm-1": 267, "symmetry": "E2", "area_percent_of_strongest": 4, "kinetic_energy_and_motion": "O 66%, Y 18%"}, {"frequency_cm-1": 275, "symmetry": "E1", "area_percent_of_strongest": 2, "kinetic_energy_and_motion": "O 70%, Y 17%; stretches Y–O"}, {"frequency_cm-1": 283, "symmetry": "E1", "area_percent_of_strongest": "<1", "kinetic_energy_and_motion": "O 66%, Si 19%; shifts SiO₄ groups"}, {"frequency_cm-1": 289, "symmetry": "E2", "area_percent_of_strongest": 5, "kinetic_energy_and_motion": "O 57%, Si 23%, Y 16%; shifts SiO₄ groups"}, {"frequency_cm-1": 289, "symmetry": "A", "area_percent_of_strongest": 5, "kinetic_energy_and_motion": "O 41%, Ca 37%"}, {"frequency_cm-1": 312, "symmetry": "A", "area_percent_of_strongest": 5, "kinetic_energy_and_motion": "O 45%, Y 31%, Ca 20%"}, {"frequency_cm-1": 320, "symmetry": "E2", "area_percent_of_strongest": 2, "kinetic_energy_and_motion": "O 86%; turns SiO₄ groups"}, {"frequency_cm-1": 334, "symmetry": "E1", "area_percent_of_strongest": 69, "kinetic_energy_and_motion": "O 91%; turns SiO₄ groups"}, {"frequency_cm-1": 341, "symmetry": "A", "area_percent_of_strongest": 6, "kinetic_energy_and_motion": "O 94%; turns SiO₄ groups"}, {"frequency_cm-1": 393, "symmetry": "E2", "area_percent_of_strongest": 15, "kinetic_energy_and_motion": "O 94%; bends SiO₄ groups"}, {"frequency_cm-1": 396, "symmetry": "E1", "area_percent_of_strongest": 34, "kinetic_energy_and_motion": "O 93%; bends SiO₄ groups"}, {"frequency_cm-1": 419, "symmetry": "E2", "area_percent_of_strongest": 45, "kinetic_energy_and_motion": "O 97%; bends SiO₄ groups"}, {"frequency_cm-1": 420, "symmetry": "A", "area_percent_of_strongest": 9, "kinetic_energy_and_motion": "O 94%; bends SiO₄ groups"}, {"frequency_cm-1": 429, "symmetry": "E1", "area_percent_of_strongest": 2, "kinetic_energy_and_motion": "O 95%; bends SiO₄ groups"}, {"frequency_cm-1": 443, "symmetry": "E2", "area_percent_of_strongest": 55, "kinetic_energy_and_motion": "O 86%; stretches Y–O"}, {"frequency_cm-1": 465, "symmetry": "A", "area_percent_of_strongest": 3, "kinetic_energy_and_motion": "O 88%; bends SiO₄ groups"}, {"frequency_cm-1": 470, "symmetry": "E1", "area_percent_of_strongest": "<1", "kinetic_energy_and_motion": "O 80%, Si 19%; bends SiO₄ groups"}, {"frequency_cm-1": 489, "symmetry": "E2", "area_percent_of_strongest": "<1", "kinetic_energy_and_motion": "O 74%, Si 23%; bends SiO₄ groups"}, {"frequency_cm-1": 496, "symmetry": "A", "area_percent_of_strongest": "<1", "kinetic_energy_and_motion": "O 78%, Si 21%; bends SiO₄ groups"}, {"frequency_cm-1": 523, "symmetry": "E1", "area_percent_of_strongest": "<1", "kinetic_energy_and_motion": "O 78%, Si 20%; bends SiO₄ groups"}, {"frequency_cm-1": 523, "symmetry": "E2", "area_percent_of_strongest": 1, "kinetic_energy_and_motion": "O 71%, Si 26%; bends SiO₄ groups"}, {"frequency_cm-1": 531, "symmetry": "E1", "area_percent_of_strongest": 2, "kinetic_energy_and_motion": "O 77%, Si 22%; bends SiO₄ groups"}, {"frequency_cm-1": 535, "symmetry": "A", "area_percent_of_strongest": 23, "kinetic_energy_and_motion": "O 75%, Si 21%; bends SiO₄ groups"}, {"frequency_cm-1": 552, "symmetry": "E1", "area_percent_of_strongest": "<1", "kinetic_energy_and_motion": "O 80%, Si 18%; bends SiO₄ groups"}, {"frequency_cm-1": 561, "symmetry": "A", "area_percent_of_strongest": 2, "kinetic_energy_and_motion": "O 72%, Si 26%; bends SiO₄ groups"}, {"frequency_cm-1": 591, "symmetry": "E2", "area_percent_of_strongest": 1, "kinetic_energy_and_motion": "O 82%, Si 15%; bends SiO₄ groups"}, {"frequency_cm-1": 870, "symmetry": "A", "area_percent_of_strongest": 100, "kinetic_energy_and_motion": "O 96%; stretches Si–O"}, {"frequency_cm-1": 876, "symmetry": "E1", "area_percent_of_strongest": "<1", "kinetic_energy_and_motion": "O 100%; stretches Si–O symmetrically"}, {"frequency_cm-1": 882, "symmetry": "E2", "area_percent_of_strongest": "<1", "kinetic_energy_and_motion": "O 98%; stretches Si–O symmetrically"}, {"frequency_cm-1": 892, "symmetry": "A", "area_percent_of_strongest": 2, "kinetic_energy_and_motion": "O 63%, Si 37%; stretches Si–O antisymmetrically"}, {"frequency_cm-1": 900, "symmetry": "E1", "area_percent_of_strongest": 12, "kinetic_energy_and_motion": "O 60%, Si 40%; stretches Si–O antisymmetrically"}, {"frequency_cm-1": 905, "symmetry": "E2", "area_percent_of_strongest": "<1", "kinetic_energy_and_motion": "O 60%, Si 39%; stretches Si–O antisymmetrically"}, {"frequency_cm-1": 932, "symmetry": "E2", "area_percent_of_strongest": 2, "kinetic_energy_and_motion": "O 58%, Si 42%; stretches Si–O antisymmetrically"}, {"frequency_cm-1": 946, "symmetry": "A", "area_percent_of_strongest": 22, "kinetic_energy_and_motion": "O 59%, Si 41%; stretches Si–O antisymmetrically"}, {"frequency_cm-1": 948, "symmetry": "E1", "area_percent_of_strongest": 1, "kinetic_energy_and_motion": "O 58%, Si 42%; stretches Si–O antisymmetrically"}, {"frequency_cm-1": 972, "symmetry": "E2", "area_percent_of_strongest": 7, "kinetic_energy_and_motion": "O 56%, Si 43%; stretches Si–O antisymmetrically"}, {"frequency_cm-1": 984, "symmetry": "E1", "area_percent_of_strongest": 1, "kinetic_energy_and_motion": "O 55%, Si 44%; stretches Si–O antisymmetrically"}, {"frequency_cm-1": 1000, "symmetry": "A", "area_percent_of_strongest": 2, "kinetic_energy_and_motion": "O 59%, Si 41%; stretches Si–O antisymmetrically"}], "optical_modes_by_where_symmetry_allows_them": {"Raman": "21E2", "Raman and infrared": "20A + 20E1", "neither Raman nor infrared": "21B"}, "mean_electronic_permittivity": 3.39}, "structure": {"cell": {"a": 9.346, "c": 6.79}, "sites": [["Ca", "2b", "1/3", "2/3", 0.0006], ["Y", "2b", "1/3", "2/3", 0.4972], ["Y", "6c", 0.0031, 0.7661, 0.2471], ["Si", "6c", 0.0273, 0.6288, 0.7493], ["O", "2a", 0, 0, 0.2445], ["O", "6c", 0.0893, 0.751, 0.558], ["O", "6c", 0.0914, 0.7547, 0.9364], ["O", "6c", 0.1255, 0.5261, 0.7402], ["O", "6c", 0.1705, 0.4865, 0.2561]], "relaxed_in": "r²SCAN", "starting_structure": "a guess, made by putting other elements into another crystal's structure, and relaxing or resizing it with learned potentials"}, "ground_state": {"method": "r²SCAN", "program": "dft", "energy_above_hull_meV_per_atom": 0, "magnetic_order": "none"}, "notes_on_the_results": {"notes": ["Its lines under 50 cm⁻¹ aren't counted among the strongest, in the shares or in the efficiencies. They lie close to the laser's own line, and their areas go nearly as the inverse square of an unsure frequency. As calculated, and in percent of the strongest line above 50 cm⁻¹, the area is 132 at 35 cm⁻¹.", "The line at 334 cm⁻¹ is 69% as strong as the strongest, so the calculation's error could make them change places.", "In the vibration at 870 cm⁻¹, with the largest move of an atom taken as 0.1 Å, the first-order changes of length include +0.04 to +0.12 Å for Si–O (1.61 to 1.63 Å long, and changing most at 1.63), −0.06 to 0.00 Å for Y–O (2.20 to 2.42 Å long, and changing most at 2.29) and −0.04 to 0.00 Å for Ca–O (2.37 to 2.80 Å long, and changing most at 2.37).", "For the three strongest lines above 50 cm⁻¹, the sites with at least 15% of the kinetic energy are: O4 (41%), O3 (27%) and O5 (17%) in the A line at 870 cm⁻¹; O2 (33%), O3 (30%) and O5 (22%) in the E1 line at 334 cm⁻¹; O1 (69%) in the E2 line at 443 cm⁻¹. An element's sites are numbered in the structure's order."]}, "run_times": {"this_property": ["r²SCAN DFPT Γ-point phonons, permittivity and Born charges with their ground state (42 atoms, 36 k-points, further k-points of its own for the field's response): 7.5 min on 16 vCPUs (Intel Xeon).", "r²SCAN DFPT Raman tensors and χ⁽²⁾ with their ground state (42 atoms, 12 k-points, further k-points of its own for the field's response): 2.5 min on 16 vCPUs (Intel Xeon).", "Together these used 2.7 vCPU-hours."]}}